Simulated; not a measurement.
{"formula": "Lu5As2O10Cl", "space_group": "C2/m", "property": "Bader charges", "method": {"name": "r²SCAN, with Bader's analysis of the density", "program": "our DFT code", "known_error": "In our tests on over 100 crystals, our DFT code's and VASP's mean charges of an element differed by 0.01 e in the median, and by about 0.3 e at most, in perchlorates, where our DFT code's match a calculation with all the electrons."}, "notes": ["Sites are numbered by element in the order of the structure's list, and are given only where an element's atoms differ by 0.05 e or more.", "A Bader charge is not an oxidation state: in a salt it's usually smaller, and in an alloy it also counts how the atoms share the space.", "Our own script averages the atoms' charges, and gives any maximum of the density on a bond between two like atoms of a non-metal or metalloid to those atoms.", "The remaining notes are on the crystal's structure and ground state.", "The gap in r²SCAN is typically 20 to 30% too narrow, by our tests."], "structure": {"cell": {"a": 11.693, "b": 5.44, "c": 8.525, "beta": 114.33}, "sites": [["Lu", "2a", 0, 0, 0], ["Lu", "4i", 0.2605, 0, 0.8846], ["Lu", "4i", 0.4977, 0, 0.2898], ["As", "4i", 0.2139, 0, 0.3966], ["O", "4i", 0.3689, 0, 0.4147], ["O", "8j", 0.1199, 0.2519, 0.9092], ["O", "8j", 0.1408, 0.24, 0.2399], ["Cl", "2c", 0, 0, 0.5]], "relaxed_in": "r²SCAN", "starting_structure": "a guess, made by putting other elements into another crystal's structure, and relaxing or resizing it with learned potentials"}, "values": {"mean_charges_e": {"Lu": 2.23, "As": 1.74, "O": -1.38, "Cl": -0.79}, "charges_of_unlike_sites_e": {"O1": -1.34, "O2": -1.42, "O3": -1.36}, "mean_basin_volumes_Å3": {"Lu": 12.2, "As": 13.2, "O": 13.4, "Cl": 25.9}}, "ground_state": {"method": "r²SCAN", "program": "our DFT code", "energy_above_hull_meV_per_atom": 7, "magnetic_order": "none"}, "run_times": {"this_property": ["Our DFT code, r²SCAN single point with Bader charges (18 atoms, 200 k-points): 19 s on 16 vCPUs (Intel Xeon)."]}}